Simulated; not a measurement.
{"formula": "Cm6TeO12", "space_group": "R-3", "property": "effective masses", "method": {"name": "r²SCAN without spin–orbit coupling or phonons, as the bare bands' conductivity masses, averaged over each edge's carriers at 300 K", "program": "The DFT code and BoltzTraP2 26.3.1"}, "notes": ["A carrier's mass is the harmonic mean over directions.", "The distance to the next band is the least at one k-point, among the states within 0.1 eV of the edge.", "The masses are averaged over magnetic domains.", "The moments are held in their order, which a real crystal may have lost at 300 K. Another order, even of nearly the same energy, can halve or double a heavy mass.", "In reality an actinide's 5f bands are much changed by spin–orbit coupling and by correlation, which are left out, so the figures for any edge that is made of them are only a rough guide.", "The remaining notes are on the crystal's structure and ground state.", "Nearly all the compounds of Cm from which the hull is built are copies of like elements' compounds, so a missing competing phase is likelier than usual.", "The gap in r²SCAN is typically 20 to 30% too narrow, by our tests.", "With spin–orbit coupling a gap in r²SCAN is usually too narrow, so it needn't be nearer the real one than the gap without.", "r²SCAN can choose the wrong magnetic order, or give one to a crystal that really has none."], "caution": "Some of these results are doubtful; see the notes after them.", "structure": {"cell": {"a": 10.102, "c": 9.637}, "sites": [["Cm", "18f", 0.0456, 0.2554, 0.6456], ["Te", "3a", 0, 0, 0], ["O", "18f", 0.0364, 0.225, 0.4029], ["O", "18f", 0.0404, 0.1801, 0.8909]], "relaxed_in": "r²SCAN", "starting_structure": "a guess, made by putting other elements into another crystal's structure, with its cell estimated from like compounds, by learned potentials and a fit to DFT's volumes"}, "values": {"electron_mass_mₑ": 0.6, "electron_masses_by_direction_mₑ": {"in the ab plane": 0.59, "along c": 0.62}, "electron_density_of_states_mass_mₑ": 0.57, "effective_density_of_conduction_states_at_300_K_per_cm3": 1.1e+19, "distance_to_the_next_conduction_band_of_its_spin_eV": 0.73, "hole_mass_mₑ": 11, "hole_masses_by_direction_mₑ": {"in the ab plane": 10, "along c": 16}, "hole_density_of_states_mass_mₑ": 11, "effective_density_of_valence_states_at_300_K_per_cm3": 8.7e+20, "distance_to_the_next_valence_band_of_its_spin_eV": 0.0}, "ground_state": {"method": "r²SCAN", "program": "dft", "energy_above_hull_meV_per_atom": 0, "magnetic_order": "antiferromagnetic"}, "notes_on_the_results": {"notes": ["The gap of these bands, 1.82 eV, is well under HSE06's, 3.09, so their edges may be other states than the real ones, or have other shapes.", "The magnetic cell is twice as large as the crystal's primitive cell. That folds the bands, so the next band can be the same one, brought from another wavevector.", "The remaining notes are on the crystal's structure and ground state.", "The ground state's band edges weren't searched for again with spin–orbit coupling, so its gap with that may be too wide."], "on_the_method": {"known_error": "We have no test on magnets or on bands as narrow as its holes', whose masses depend strongly on the functional, and whose real carriers often hop as small polarons."}}, "run_times": {"this_property": ["r²SCAN single point with band energies, 9 runs (38 atoms, 72 k-points, spin-polarised): from 4.3 min (bands at 1 k-point) to 15 min (bands at 160 k-points) on 16 vCPUs (Intel Xeon), summing to 89 min.", "BoltzTraP2, band interpolation and Boltzmann transport (38 atoms, 14 bands, 516 irreducible k-points): 10 s on 4 vCPUs (AMD EPYC).", "Together these used 24 vCPU-hours."]}}